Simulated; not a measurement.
{"material": "P6₃/mmc MoSe₂(0001) on F-43m BN(110)", "family": "junctions of semiconductors and insulators", "design": {"substrate": "BN F-43m", "film": "MoSe2", "fit": 1}, "method": "One abrupt interface between two stoichiometric slabs in vacuum, at 0 K, with the film strained to the substrate. Indices are on the axes of each space group's standard setting. Each crystal was relaxed beforehand in r²SCAN+rVV10 in VASP. The learned potential PET-MAD ranked its faces and endings, and with D3 chose the arrangement, and but for magnetic metals and some other magnets set the film's thinning and inner displacements and each slab's far face, which DFT holds as they are. r²SCAN+rVV10 in our DFT code (PAW, 480 eV, dipole correction) relaxed up to 6 Å on each side of the interface, and the same atoms of each slab alone, for up to three pairs of endings. The values are those of the pair with the highest work of separation less the cost of its two cuts, which is the potential's less what the bare slabs gain in DFT. Band edges are those of the unstrained bulk crystals in HSE06, plus any spin–orbit shift from r²SCAN in VASP, lined up by the atoms' potentials in each slab's middle, and followed to the interface along any field there.", "check_against_measurements": {"summary": "The valence offsets were compared with published measurements on 103 pairs, whatever face was measured, and the conduction offsets on 40, many of them derived from measured gaps. They were 0.91 and 0.93 eV off (root mean square). Half of the valence offsets were within 0.38 eV, but 19 missed by over 1 eV, and the worst by 3.9 eV. Sorted afterwards, those with a face that is said to be made neutral by a partly filled plane, or with a warning of a field, did no better than predicting no change, and those with a gap of over 6 eV were about 1.2 eV off. The work and the dipole are unchecked. About a fifth of the library was added after this comparison: most of its magnets, ordered alloys and semimetals, every crystal of over 24 atoms, and those with Pr, Nd or a noble gas.", "properties": {"valence offset": {"bar": "missed, with a mean error in a change of 0.92 eV, against a bar of 0.35 and 1.76 for predicting no change", "least_change_taken_as_resolved": "0.95 eV"}, "conduction offset": {"bar": "missed, with a mean error in a change of 0.70 eV, against a bar of 0.35 and 1.42 for predicting no change", "least_change_taken_as_resolved": "0.95 eV"}}}, "known_limit": "Our DFT code often warns that a k-mesh, which is shifted off Γ, lacks the crystal's symmetry. For 107 bulk crystals with that warning, the HSE06 gaps were within 0.1 eV of VASP's. Its effect on the slabs is untested.", "warnings": ["Nothing tests how far the two crystals would react in time, or whether this interface could be grown. Other faces, endings or oxygen contents can give very different values."], "substrate": {"formula": "BN", "space_group": "F-43m", "lattice_lengths_A": [3.611, 3.611, 3.611], "face": "(110)", "cells_in_the_ending": 1, "outer_planes_before_relaxing": "BN, BN at 1.3 Å, BN at 2.6 Å", "on_the_relaxed_bare_face": "each element's outermost atom lies at a depth of 0.0 Å for N and 0.2 Å for B", "hse06_gap_eV": 5.79, "r2scan_rvv10_gap_without_spin_orbit_coupling_eV": 4.96, "spin_orbit_coupling_included": false, "bare_ionisation_energy_eV": 8.0, "bare_electron_affinity_eV": 2.21}, "film": {"formula": "MoSe2", "space_group": "P6_3/mmc", "lattice_lengths_A": [3.31, 3.31, 13.126], "face": "(0001)", "cells_in_the_ending": 1, "outer_planes_before_relaxing": "Se, Mo at 1.7 Å", "on_the_relaxed_bare_face": "each element's outermost atom lies at a depth of 0.0 Å for Se and 1.7 Å for Mo", "note": "The lattice lengths are the unstrained crystal's, and the bare levels the strained film's.", "hse06_gap_eV": 1.4, "r2scan_rvv10_gap_without_spin_orbit_coupling_eV": 1.0, "spin_orbit_coupling_included": true, "bare_ionisation_energy_eV": 5.32, "bare_electron_affinity_eV": 3.92}, "fit": "8 cells of MoSe₂(0001) on 8 of BN(110), with [1-540] along [3-3-2], in 73.7 Å² and 272 atoms; the film is strained by +1.3% and −4.1% in the plane and +1.0% along its normal", "values": {"valence_offset_eV": 2.68, "conduction_offset_eV": -1.71, "work_of_separation_J_per_m2": 0.34, "shortest_distance_across_A": 3.27, "interface_dipole_eV": 0.01, "alignment": "straddling (type I), with the lower conduction edge in MoSe₂ and the higher valence edge in MoSe₂"}, "standard_errors": {}, "definitions": {"valence_offset_eV": "The film's valence edge less the substrate's.", "conduction_offset_eV": "The film's conduction edge less the substrate's.", "work_of_separation_J_per_m2": "The energy to part the interface into two relaxed slabs, with the film still strained.", "shortest_distance_across_A": "The shortest distance between an atom of the substrate and one of the film.", "interface_dipole_eV": "How far joining raises the film's levels against the substrate's, from where a common vacuum level puts them."}, "search": ["the learned potential PET-MAD, with D3's dispersion, relaxed 32 placings, and has a work of separation of 0.39 J/m² for this one", "BN ends, before relaxing and in one cell of its face, in BN, BN at 1.3 Å, BN at 2.6 Å", "MoSe₂ ends, before relaxing and in one cell of its face, in Se, Mo at 1.7 Å"], "other_endings": [], "bonding": "shortest distance across 3.27 Å (Se–N, the film's atom first); contacts within 1.17 times their covalent radii and 0.7 Å of both atoms' shortest: none", "structure": {"cell_A": [[-7.659, -3.611, 0.0], [5.106, -7.221, 0.0], [0.0, 0.0, 53.76]], "symbols": "B N B N B N B N B N B N B N B N B N B N B N B N B N B N B N B N B N B N B N B N B N B N B N B N B N B N B N B N B N B N B N B N B N B N B N B N B N B N B N B N B N B N B N B N B N B N B N B N B N B N B N B N B N B N B N B N B N B N B N B N B N B N B N B N B N B N B N B N B N B N B N B N B N B N B N B N B N B N B N B N B N B N B N B N B N B N B N B N Se Mo Se Se Mo Se Se Mo Se Se Mo Se Se Mo Se Se Mo Se Se Mo Se Se Mo Se Se Mo Se Se Mo Se Se Mo Se Se Mo Se Se Mo Se Se Mo Se Se Mo Se Se Mo Se Se Mo Se Se Mo Se Se Mo Se Se Mo Se Se Mo Se Se Mo Se Se Mo Se Se Mo Se Se Mo Se Se Mo Se Se Mo Se Se Mo Se Se Mo Se Se Mo Se Se Mo Se Se Mo Se", "substrate_atoms": 176, "positions_from_the_learned_potential_A": [[-0.0, -7.41, 7.55], [1.28, -8.07, 7.33], [-3.83, -1.81, 8.55], [-5.11, -2.69, 8.57], [-5.11, -3.61, 9.89], [1.28, -8.13, 9.87], [-3.83, -1.81, 11.14], [-5.11, -2.71, 11.14], [0.0, -7.22, 12.42], [1.28, -8.12, 12.42], [-3.83, -1.81, 13.7], [-5.11, -2.71, 13.7], [-5.11, -3.61, 14.97], [1.28, -8.12, 14.97], [-3.83, -1.81, 16.25], [-5.11, -2.71, 16.25], [-5.11, -3.62, 17.5], [1.27, -8.12, 17.52], [-3.83, -1.81, 18.83], [-5.11, -2.69, 18.83], [-5.11, -3.79, 19.85], [1.27, -8.06, 20.08], [-2.55, -3.8, 7.55], [-1.28, -4.46, 7.33], [-1.28, -5.42, 8.55], [-2.55, -6.3, 8.57], [-2.55, -7.22, 9.89], [-1.28, -4.51, 9.87], [-1.28, -5.42, 11.14], [-2.55, -6.32, 11.14], [-2.55, -3.61, 12.42], [-1.28, -4.51, 12.42], [-1.28, -5.42, 13.7], [-2.55, -6.32, 13.7], [-2.55, -7.22, 14.97], [-1.28, -4.51, 14.97], [-1.28, -5.42, 16.25], [-2.55, -6.32, 16.25], [-2.56, -7.23, 17.5], [-1.28, -4.51, 17.52], [-1.28, -5.42, 18.84], [-2.56, -6.3, 18.83], [-2.56, -7.41, 19.84], [-1.28, -4.45, 20.07], [2.55, -7.41, 7.55], [-1.28, -0.85, 7.33], [-1.28, -1.81, 8.55], [-2.55, -2.69, 8.57], [-2.55, -3.61, 9.89], [-1.28, -0.9, 9.87], [-1.28, -1.81, 11.14], [-2.55, -2.71, 11.14], [2.55, -7.22, 12.42], [-1.28, -0.9, 12.42], [-1.28, -1.81, 13.7], [-2.55, -2.71, 13.7], [-2.55, -3.61, 14.97], [-1.28, -0.9, 14.97], [-1.28, -1.81, 16.25], [-2.55, -2.71, 16.25], [-2.55, -3.62, 17.5], [-1.28, -0.9, 17.52], [-1.28, -1.8, 18.84], [-2.55, -2.69, 18.83], [-2.55, -3.79, 19.84], [-1.28, -0.84, 20.07], [-0.0, -3.8, 7.55], [1.28, -4.46, 7.33], [1.28, -5.42, 8.55], [-0.0, -6.3, 8.57], [0.0, -7.22, 9.89], [1.28, -4.51, 9.87], [1.28, -5.42, 11.14], [0.0, -6.32, 11.14], [0.0, -3.61, 12.42], [1.28, -4.51, 12.42], [1.28, -5.42, 13.7], [0.0, -6.32, 13.7], [0.0, -7.22, 14.97], [1.28, -4.51, 14.97], [1.28, -5.42, 16.25], [0.0, -6.32, 16.25], [-0.0, -7.22, 17.5], [1.27, -4.51, 17.52], [1.28, -5.41, 18.84], [-0.0, -6.3, 18.83], [-0.01, -7.4, 19.85], [1.28, -4.45, 20.07], [-0.0, -0.19, 7.55], [-6.38, -4.46, 7.33], [1.28, -1.81, 8.55], [-0.0, -2.69, 8.57], [0.0, -3.61, 9.89], [-6.38, -4.51, 9.87], [-6.38, -5.42, 11.14], [0.0, -2.71, 11.14], [0.0, -0.0, 12.42], [-6.38, -4.51, 12.42], [-6.38, -5.42, 13.7], [0.0, -2.71, 13.7], [0.0, -3.61, 14.97], [-6.38, -4.51, 14.97], [1.28, -1.81, 16.25], [0.0, -2.71, 16.25], [-0.0, -3.62, 17.5], [-6.38, -4.52, 17.52], [1.27, -1.81, 18.83], [-0.0, -2.68, 18.83], [-0.0, -3.79, 19.85], [-6.38, -4.46, 20.07], [-2.55, -7.41, 7.55], [-1.28, -8.07, 7.33], [-1.28, -9.03, 8.55], [-2.55, -9.91, 8.57], [0.0, -0.0, 9.89], [-1.28, -8.13, 9.87], [-1.28, -9.03, 11.14], [-2.55, -9.93, 11.14], [-2.55, -7.22, 12.42], [-1.28, -8.12, 12.42], [-1.28, -9.03, 13.7], [-2.55, -9.93, 13.7], [5.11, -7.22, 14.97], [-1.28, -8.12, 14.97], [-1.28, -9.03, 16.25], [-2.55, -9.93, 16.25], [0.0, -0.01, 17.5], [-1.28, -8.12, 17.52], [-1.28, -9.03, 18.83], [-2.55, -9.91, 18.83], [0.0, -0.19, 19.84], [-1.28, -8.07, 20.06], [2.55, -3.8, 7.55], [-3.83, -8.07, 7.33], [3.83, -5.42, 8.55], [2.55, -6.3, 8.57], [2.55, -7.22, 9.89], [-3.83, -8.13, 9.87], [3.83, -5.42, 11.14], [2.55, -6.32, 11.14], [2.55, -3.61, 12.42], [-3.83, -8.12, 12.42], [3.83, -5.42, 13.7], [2.55, -6.32, 13.7], [2.55, -7.22, 14.97], [-3.83, -8.12, 14.97], [3.83, -5.42, 16.25], [2.55, -6.32, 16.25], [2.55, -7.23, 17.5], [-3.83, -8.13, 17.52], [3.83, -5.42, 18.84], [2.55, -6.3, 18.83], [2.55, -7.41, 19.85], [-3.83, -8.08, 20.08], [-5.11, -3.8, 7.55], [-3.83, -4.46, 7.33], [-3.83, -5.42, 8.55], [-5.11, -6.3, 8.57], [2.55, -3.61, 9.89], [-3.83, -4.51, 9.87], [-3.83, -5.42, 11.14], [-5.11, -6.32, 11.14], [-5.11, -3.61, 12.42], [-3.83, -4.51, 12.42], [-3.83, -5.42, 13.7], [-5.11, -6.32, 13.7], [-5.11, -7.22, 14.97], [-3.83, -4.51, 14.97], [-3.83, -5.42, 16.25], [-5.11, -6.32, 16.25], [2.55, -3.61, 17.5], [-3.83, -4.51, 17.52], [-3.83, -5.41, 18.83], [-5.1, -6.29, 18.83], [2.55, -3.8, 19.84], [-3.83, -4.45, 20.07], [-0.36, -6.28, 46.43], [-1.73, -4.94, 44.76], [-0.37, -6.28, 43.1], [-1.73, -4.94, 39.8], [-0.36, -6.28, 38.12], [-1.73, -4.94, 36.45], [-0.36, -6.29, 33.17], [-1.73, -4.95, 31.49], [-0.36, -6.29, 29.82], [-1.73, -4.93, 26.51], [-0.36, -6.27, 24.84], [-1.75, -4.94, 23.18], [-1.32, -3.12, 46.43], [-2.69, -1.79, 44.76], [-1.32, -3.12, 43.1], [-2.69, -1.78, 39.8], [-1.32, -3.12, 38.12], [-2.69, -1.78, 36.45], [-1.32, -3.13, 33.17], [-2.68, -1.79, 31.49], [-1.32, -3.13, 29.82], [-2.68, -1.77, 26.5], [-1.32, -3.11, 24.84], [-2.69, -1.78, 23.17], [2.83, -7.19, 46.43], [1.46, -5.85, 44.76], [2.83, -7.19, 43.1], [1.46, -5.84, 39.8], [2.83, -7.18, 38.12], [1.46, -5.84, 36.45], [2.83, -7.19, 33.17], [1.46, -5.85, 31.49], [2.83, -7.19, 29.82], [1.47, -5.83, 26.5], [2.83, -7.18, 24.83], [1.46, -5.84, 23.16], [1.87, -4.03, 46.43], [0.5, -2.69, 44.76], [1.87, -4.03, 43.1], [0.5, -2.68, 39.8], [1.87, -4.02, 38.12], [0.5, -2.68, 36.45], [1.88, -4.03, 33.17], [0.51, -2.69, 31.49], [1.88, -4.03, 29.82], [0.5, -2.68, 26.49], [1.87, -4.01, 24.82], [0.49, -2.68, 23.15], [-6.74, -4.48, 46.43], [4.65, -6.75, 44.76], [-6.75, -4.48, 43.1], [4.65, -6.74, 39.8], [-6.74, -4.47, 38.12], [4.65, -6.74, 36.45], [-6.74, -4.48, 33.17], [4.66, -6.75, 31.49], [-6.74, -4.48, 29.82], [4.65, -6.74, 26.49], [-6.75, -4.47, 24.83], [4.65, -6.73, 23.15], [-2.6, -8.54, 46.43], [-3.97, -7.2, 44.76], [-2.6, -8.54, 43.1], [-3.97, -7.19, 39.8], [-2.6, -8.53, 38.12], [-3.96, -7.2, 36.45], [-2.59, -8.54, 33.17], [-3.96, -7.2, 31.49], [-2.59, -8.54, 29.82], [-3.97, -7.19, 26.5], [-2.6, -8.52, 24.83], [-3.97, -7.17, 23.17], [-3.55, -5.38, 46.43], [-4.92, -4.04, 44.76], [-3.56, -5.38, 43.1], [-4.92, -4.04, 39.8], [-3.55, -5.38, 38.12], [-4.92, -4.04, 36.45], [-3.55, -5.38, 33.17], [-4.92, -4.05, 31.49], [-3.55, -5.38, 29.82], [-4.94, -4.03, 26.51], [-3.56, -5.36, 24.85], [-4.93, -4.02, 23.17], [-4.51, -2.22, 46.43], [-0.78, -8.1, 44.76], [-4.51, -2.22, 43.1], [-0.77, -8.1, 39.8], [-4.51, -2.22, 38.12], [-0.77, -8.1, 36.45], [-4.51, -2.22, 33.17], [-0.77, -8.11, 31.49], [-4.51, -2.22, 29.82], [-0.78, -8.09, 26.51], [-4.51, -2.21, 24.85], [-0.77, -8.09, 23.18]], "relaxed_positions_A": [[-0.0, -7.41, 7.55], [1.28, -8.07, 7.33], [-3.83, -1.81, 8.55], [-5.11, -2.69, 8.57], [-5.11, -3.61, 9.89], [1.28, -8.13, 9.87], [-3.83, -1.81, 11.14], [-5.11, -2.71, 11.14], [0.0, -7.22, 12.42], [1.28, -8.12, 12.42], [-3.83, -1.81, 13.7], [-5.11, -2.71, 13.7], [-5.11, -3.61, 14.97], [1.28, -8.12, 14.97], [-3.83, -1.81, 16.25], [-5.11, -2.71, 16.25], [-5.11, -3.62, 17.51], [1.28, -8.13, 17.52], [-3.83, -1.83, 18.85], [-5.11, -2.7, 18.83], [-5.11, -3.8, 19.86], [1.28, -8.08, 20.07], [-2.55, -3.8, 7.55], [-1.28, -4.46, 7.33], [-1.28, -5.42, 8.55], [-2.55, -6.3, 8.57], [-2.55, -7.22, 9.89], [-1.28, -4.51, 9.87], [-1.28, -5.42, 11.14], [-2.55, -6.32, 11.14], [-2.55, -3.61, 12.42], [-1.28, -4.51, 12.42], [-1.28, -5.42, 13.7], [-2.55, -6.32, 13.7], [-2.55, -7.22, 14.97], [-1.28, -4.51, 14.97], [-1.28, -5.42, 16.25], [-2.55, -6.32, 16.25], [-2.55, -7.23, 17.51], [-1.28, -4.52, 17.52], [-1.27, -5.43, 18.85], [-2.55, -6.31, 18.83], [-2.55, -7.41, 19.86], [-1.27, -4.46, 20.06], [2.55, -7.41, 7.55], [-1.28, -0.85, 7.33], [-1.28, -1.81, 8.55], [-2.55, -2.69, 8.57], [-2.55, -3.61, 9.89], [-1.28, -0.9, 9.87], [-1.28, -1.81, 11.14], [-2.55, -2.71, 11.14], [2.55, -7.22, 12.42], [-1.28, -0.9, 12.42], [-1.28, -1.81, 13.7], [-2.55, -2.71, 13.7], [-2.55, -3.61, 14.97], [-1.28, -0.9, 14.97], [-1.28, -1.81, 16.25], [-2.55, -2.71, 16.25], [-2.55, -3.62, 17.51], [-1.28, -0.91, 17.52], [-1.27, -1.82, 18.86], [-2.55, -2.7, 18.83], [-2.55, -3.8, 19.86], [-1.28, -0.86, 20.07], [-0.0, -3.8, 7.55], [1.28, -4.46, 7.33], [1.28, -5.42, 8.55], [-0.0, -6.3, 8.57], [0.0, -7.22, 9.89], [1.28, -4.51, 9.87], [1.28, -5.42, 11.14], [0.0, -6.32, 11.14], [0.0, -3.61, 12.42], [1.28, -4.51, 12.42], [1.28, -5.42, 13.7], [0.0, -6.32, 13.7], [0.0, -7.22, 14.97], [1.28, -4.51, 14.97], [1.28, -5.42, 16.25], [0.0, -6.32, 16.25], [0.01, -7.23, 17.5], [1.28, -4.52, 17.52], [1.28, -5.43, 18.86], [0.01, -6.31, 18.82], [0.01, -7.41, 19.85], [1.28, -4.46, 20.07], [-0.0, -0.19, 7.55], [-6.38, -4.46, 7.33], [1.28, -1.81, 8.55], [-0.0, -2.69, 8.57], [0.0, -3.61, 9.89], [-6.38, -4.51, 9.87], [-6.38, -5.42, 11.14], [0.0, -2.71, 11.14], [0.0, 0.0, 12.42], [-6.38, -4.51, 12.42], [-6.38, -5.42, 13.7], [0.0, -2.71, 13.7], [0.0, -3.61, 14.97], [-6.38, -4.51, 14.97], [1.28, -1.81, 16.25], [0.0, -2.71, 16.25], [0.0, -3.62, 17.51], [-6.38, -4.52, 17.52], [1.28, -1.82, 18.85], [0.0, -2.7, 18.83], [0.0, -3.8, 19.87], [-6.39, -4.46, 20.07], [-2.55, -7.41, 7.55], [-1.28, -8.07, 7.33], [-1.28, -9.03, 8.55], [-2.55, -9.91, 8.57], [0.0, -0.0, 9.89], [-1.28, -8.13, 9.87], [-1.28, -9.03, 11.14], [-2.55, -9.93, 11.14], [-2.55, -7.22, 12.42], [-1.28, -8.12, 12.42], [-1.28, -9.03, 13.7], [-2.55, -9.93, 13.7], [5.11, -7.22, 14.97], [-1.28, -8.12, 14.97], [-1.28, -9.03, 16.25], [-2.55, -9.93, 16.25], [-0.0, -0.01, 17.51], [-1.27, -8.13, 17.52], [-1.28, -9.04, 18.85], [-2.56, -9.92, 18.82], [-0.0, -0.18, 19.87], [-1.27, -8.07, 20.05], [2.55, -3.8, 7.55], [-3.83, -8.07, 7.33], [3.83, -5.42, 8.55], [2.55, -6.3, 8.57], [2.55, -7.22, 9.89], [-3.83, -8.13, 9.87], [3.83, -5.42, 11.14], [2.55, -6.32, 11.14], [2.55, -3.61, 12.42], [-3.83, -8.12, 12.42], [3.83, -5.42, 13.7], [2.55, -6.32, 13.7], [2.55, -7.22, 14.97], [-3.83, -8.12, 14.97], [3.83, -5.42, 16.25], [2.55, -6.32, 16.25], [2.56, -7.23, 17.51], [-3.83, -8.13, 17.51], [3.83, -5.43, 18.85], [2.55, -6.31, 18.83], [2.56, -7.41, 19.86], [-3.83, -8.07, 20.06], [-5.11, -3.8, 7.55], [-3.83, -4.46, 7.33], [-3.83, -5.42, 8.55], [-5.11, -6.3, 8.57], [2.55, -3.61, 9.89], [-3.83, -4.51, 9.87], [-3.83, -5.42, 11.14], [-5.11, -6.32, 11.14], [-5.11, -3.61, 12.42], [-3.83, -4.51, 12.42], [-3.83, -5.42, 13.7], [-5.11, -6.32, 13.7], [-5.11, -7.22, 14.97], [-3.83, -4.51, 14.97], [-3.83, -5.42, 16.25], [-5.11, -6.32, 16.25], [2.55, -3.62, 17.51], [-3.83, -4.52, 17.52], [-3.83, -5.43, 18.85], [-5.11, -6.31, 18.83], [2.55, -3.8, 19.86], [-3.83, -4.46, 20.06], [-0.37, -6.27, 46.48], [-1.74, -4.93, 44.81], [-0.38, -6.27, 43.14], [-1.74, -4.92, 39.84], [-0.37, -6.26, 38.17], [-1.74, -4.92, 36.5], [-0.37, -6.27, 33.21], [-1.74, -4.93, 31.54], [-0.37, -6.27, 29.86], [-1.71, -4.95, 26.62], [-0.34, -6.3, 24.95], [-1.72, -4.97, 23.28], [-1.33, -3.11, 46.48], [-2.7, -1.77, 44.81], [-1.33, -3.11, 43.14], [-2.7, -1.76, 39.84], [-1.33, -3.1, 38.17], [-2.7, -1.76, 36.5], [-1.33, -3.11, 33.21], [-2.7, -1.77, 31.54], [-1.33, -3.11, 29.86], [-2.66, -1.79, 26.61], [-1.3, -3.14, 24.94], [-2.67, -1.81, 23.27], [2.82, -7.17, 46.48], [1.45, -5.83, 44.81], [2.82, -7.17, 43.14], [1.45, -5.83, 39.84], [2.82, -7.16, 38.17], [1.45, -5.83, 36.5], [2.82, -7.17, 33.21], [1.45, -5.83, 31.54], [2.82, -7.17, 29.86], [1.49, -5.86, 26.61], [2.85, -7.2, 24.93], [1.48, -5.87, 23.26], [1.86, -4.01, 46.48], [0.49, -2.67, 44.81], [1.86, -4.01, 43.14], [0.49, -2.67, 39.84], [1.86, -4.01, 38.17], [0.49, -2.67, 36.5], [1.87, -4.01, 33.21], [0.5, -2.68, 31.54], [1.87, -4.01, 29.86], [0.52, -2.7, 26.6], [1.89, -4.04, 24.93], [0.51, -2.7, 23.25], [-6.76, -4.46, 46.48], [4.64, -6.73, 44.81], [-6.76, -4.46, 43.14], [4.64, -6.73, 39.84], [-6.75, -4.46, 38.17], [4.64, -6.73, 36.5], [-6.75, -4.47, 33.21], [4.64, -6.74, 31.54], [-6.75, -4.47, 29.86], [4.67, -6.76, 26.6], [-6.73, -4.49, 24.93], [4.68, -6.75, 23.26], [-2.61, -8.52, 46.48], [-3.98, -7.19, 44.81], [-2.61, -8.52, 43.14], [-3.98, -7.18, 39.84], [-2.61, -8.52, 38.17], [-3.98, -7.18, 36.5], [-2.6, -8.53, 33.21], [-3.97, -7.19, 31.54], [-2.6, -8.53, 29.86], [-3.95, -7.21, 26.61], [-2.58, -8.55, 24.94], [-3.95, -7.2, 23.27], [-3.56, -5.36, 46.48], [-4.94, -4.03, 44.81], [-3.57, -5.36, 43.14], [-4.93, -4.02, 39.84], [-3.56, -5.36, 38.17], [-4.93, -4.02, 36.5], [-3.56, -5.37, 33.21], [-4.93, -4.03, 31.54], [-3.56, -5.37, 29.86], [-4.91, -4.05, 26.62], [-3.54, -5.39, 24.95], [-4.9, -4.04, 23.28], [-4.52, -2.2, 46.48], [-0.79, -8.09, 44.81], [-4.53, -2.2, 43.14], [-0.78, -8.08, 39.84], [-4.52, -2.2, 38.17], [-0.78, -8.08, 36.5], [-4.52, -2.21, 33.21], [-0.78, -8.09, 31.54], [-4.52, -2.21, 29.86], [-0.76, -8.11, 26.62], [-4.49, -2.23, 24.95], [-0.75, -8.11, 23.28]], "largest_force_eV_per_A": 0.185}, "run_times": ["structure search with the learned potential PET-MAD and D3 (272 atoms): 645 s on 16 vCPUs (Intel Xeon).", "r²SCAN+rVV10 potentials and edges of a bulk crystal in our DFT code, 2 runs (2 to 6 atoms): 5 s each on 16 vCPUs (AMD EPYC).", "HSE06 band edges of a bulk crystal in our DFT code, 2 runs (2 to 6 atoms): 6 to 9 s each on 16 vCPUs (AMD EPYC).", "r²SCAN+rVV10 relaxation of a slab in our DFT code, 3 runs (96 to 272 atoms): 61 to 1,016 s each on 16 vCPUs (AMD EPYC).", "r²SCAN+rVV10 single point of a slab in our DFT code (272 atoms): 301 s on 60 vCPUs (AMD EPYC).", "r²SCAN+rVV10 single point of a slab in our DFT code, 2 runs (96 to 176 atoms): 75 to 188 s each on 16 vCPUs (AMD EPYC)."]}